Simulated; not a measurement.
{"title": "S dissolved in Ru₂Al₃, between its sites and at its vacancies", "series": ["Light impurities in Ru₂Al₃, at Al vacancies", "Light impurities in Ru₂Al₃, at Ru vacancies", "Light impurities in Ru₂Al₃, between the sites", "S in intermetallic compounds, at vacancies", "S in intermetallic compounds, between the sites"], "method": "Plane-wave PAW DFT in VASP 6.6.1, in a neutral periodic cell of the ideal crystal, of fixed size, with no spin–orbit coupling. The supercells have no spin, though PBEsol tested the guest's main structures for a moment. The learned potentials PET-MAD-S 1.6 and PET-OMat-S 1.0 proposed structures and shaped the optimiser's steps, and give none of the values. r²SCAN relaxed them with quicker settings: a coarse 2×2×2 k-mesh, a smearing of 0.2 eV, a cutoff of 400 eV, and softer PAW datasets, some with fewer semicore shells. Those also gave the guest's force constants, by central differences with the host held still. Its final energies are single points at 500 eV, with the recommended or harder datasets, on a 5×5×5 mesh in the coarse mesh's density (Harris's energy), extrapolated from a smearing of 0.1 eV to none. For those each structure was given any symmetry that it had within 0.1 Å, and stretched to those datasets' lattice, which was relaxed at 800 eV. r²SCAN+rVV10, PBEsol and RPBE gave single points at those structures on the coarse mesh, stretched to each one's own lattice (for r²SCAN+rVV10 only to first order, by the pressure), and take r²SCAN's correction for the mesh and its force constants. Each relaxed its own gases and elements.", "search": "Each potential relaxed the guest from starts all over the crystal and within 2.8 Å of each vacancy, and shook the lowest forms. Forms with a neighbour of another element in the vacancy, and the guest at that neighbour's site, were also sought. r²SCAN screened the unlike low ones by single points, and relaxed the likeliest. A lower form can be missed, and the guest meets no other defect or guest. Twenty random cases were searched again, harder and from another seed but with the same potentials. They gave no lower interstitial, and one trap that was 0.04 eV lower. ", "definitions": "A solution energy is that of putting one guest atom in the crystal, in the lowest form found, and is positive where that costs energy. It's static unless it has the zero-point energies, of the guest and the gas alone. At a vacancy the guest may take the empty site or lie beside it, and the removed atom joins its own pure element (face-centred cubic Al; hexagonal close-packed Ru), so those energies are lower in a crystal that is poor in that element, and the sites are not for one equilibrium. A binding energy is that gained when an interstitial guest meets a vacancy that is already there. A solubility is the guests per host atom in equilibrium with 1 bar of each named gas, for an ideal gas and guests that don't meet. Above about −2 it only says how far the guest's activity must fall for the solution to be dilute, and any compound that the guest forms with the host would cap it. Values at a temperature count the guest's own harmonic vibrations and its equivalent places, but not the host's vibrations, expansion, melting or changes of phase, which can be worth a decade or two. A relaxation volume is the defect's swelling of the crystal at a fixed shape: the rise in the cell's pressure times its volume, over the bulk modulus for an even scaling of the perfect crystal. A free crystal's can differ much where the crystal is anisotropic or its atoms shift under pressure, and a small one even in sign. The strain energy is roughly what the even swelling would release, and hasn't been taken off.", "known_errors": "We found no sound measurement for this sort of guest and host, so these values are unchecked. In tests, a still finer mesh moved solution and binding energies by up to 0.07 eV (6%) in eight cases, harder datasets at 600 eV by up to 0.04 eV (1%) in six, and a self-consistent density moved five solution energies by up to 0.03 eV (1%). Seventeen metals' vacancies were within 3% of a second program's. The fine mesh's own correction can be 0.6 eV (20 to 60%), so the other methods, which borrow it, aren't wholly independent. The cell's size wasn't tested. Relaxation volumes come from the coarse mesh, and were up to 12% off for five interstitials, and probably about 20% for copper's vacancy, though one doubtful test gave 50%.", "host": {"name": "Ru₂Al₃", "structure": "Os₂Al₃ type", "space_group": "I4/mmm (139)", "r²SCAN lattice constants, Å": [3.077, 3.077, 14.277], "r²SCAN bulk modulus, under a uniform stretch with no relaxation, GPa": 199, "supercell": "125 sites, about 13 Å or more from their images", "formation energy, eV per atom": {"r²SCAN": -0.78, "r²SCAN+rVV10": -0.76, "PBEsol": -0.67, "RPBE": -0.68}, "r²SCAN mean Bader charges, e": {"Ru": -2.85, "Al": 1.9}}, "forms": {"as an interstitial": {"solution energy, eV": {"from S₂ gas": {"static": {"r²SCAN": 1.66, "r²SCAN+rVV10": 1.51, "PBEsol": 1.16, "RPBE": 1.74}, "with zero-point energies": {"r²SCAN": 1.71, "r²SCAN+rVV10": 1.56, "PBEsol": 1.21, "RPBE": 1.8}}, "from H₂S, leaving H₂": {"static": {"r²SCAN": 2.48, "r²SCAN+rVV10": 2.32, "PBEsol": 2.12, "RPBE": 2.51}, "with zero-point energies": {"r²SCAN": 2.42, "r²SCAN+rVV10": 2.27, "PBEsol": 2.07, "RPBE": 2.46}}}, "agreement": "r²SCAN, r²SCAN+rVV10, PBEsol and RPBE put the static solution energy from S₂ gas from 1.16 to 1.74 eV, a spread of 35% of r²SCAN's value.", "log₁₀ of the solubility in this form": {"under S₂": {"100 °C": {"r²SCAN": -28.6, "r²SCAN+rVV10": -26.6, "PBEsol": -21.9, "RPBE": -29.8}, "400 °C": {"r²SCAN": -18.4, "r²SCAN+rVV10": -17.3, "PBEsol": -14.7, "RPBE": -19.1}, "800 °C": {"r²SCAN": -13.6, "r²SCAN+rVV10": -12.9, "PBEsol": -11.3, "RPBE": -14.0}}, "under H₂S and H₂": {"100 °C": {"r²SCAN": -36.5, "r²SCAN+rVV10": -34.5, "PBEsol": -31.8, "RPBE": -37.1}, "400 °C": {"r²SCAN": -21.8, "r²SCAN+rVV10": -20.6, "PBEsol": -19.1, "RPBE": -22.1}, "800 °C": {"r²SCAN": -14.8, "r²SCAN+rVV10": -14.1, "PBEsol": -13.1, "RPBE": -15.0}}}, "r²SCAN's lowest form": {"form": "The guest lies 1.54 Å from the nearest site, which is one of Al.", "guest's nearest atoms' distances, Å": {"Al": [2.14, 2.14], "Ru": [2.25, 2.25, 2.25, 2.25]}, "guest's Bader charge, e": -1.27, "guest's Bader volume, Å³": 14.6, "quanta of the guest's vibrations, meV": [52, 52, 54], "relaxation volume, Å³": 20.7, "strain energy of the fixed cell, eV": 0.16, "atoms around the guest (x y z from it, Å)": "Al 0.00 2.14 0.00; Al 0.00 -2.14 0.00; Ru -1.58 0.00 -1.60; Ru 1.58 0.00 -1.60; Ru -1.58 0.00 1.60; Ru 1.58 0.00 1.60; Al 0.00 1.62 -2.83; Al 0.00 -1.62 -2.83; Al 0.00 1.62 2.83; Al 0.00 -1.62 2.83; Al -3.09 1.60 0.00; Al 3.09 1.60 0.00; Al -3.09 -1.60 0.00; Al 3.09 -1.60 0.00"}}, "at the Al vacancy": {"site": "Al has 2 kinds of site, and its lowest vacancy found is on the Wyckoff site 4e with or without the guest.", "lone vacancy's formation energy, eV": {"r²SCAN": 3.29, "r²SCAN+rVV10": 3.36, "PBEsol": 3.15, "RPBE": 2.9}, "solution energy, with the making of the vacancy, eV": {"from S₂ gas": {"static": {"r²SCAN": 0.25, "r²SCAN+rVV10": 0.03, "PBEsol": -0.49, "RPBE": 0.35}, "with zero-point energies": {"r²SCAN": 0.29, "r²SCAN+rVV10": 0.07, "PBEsol": -0.45, "RPBE": 0.39}}, "from H₂S, leaving H₂": {"static": {"r²SCAN": 1.07, "r²SCAN+rVV10": 0.85, "PBEsol": 0.48, "RPBE": 1.12}, "with zero-point energies": {"r²SCAN": 0.99, "r²SCAN+rVV10": 0.77, "PBEsol": 0.4, "RPBE": 1.05}}}, "binding energy, eV": {"static": {"r²SCAN": 4.7, "r²SCAN+rVV10": 4.83, "PBEsol": 4.8, "RPBE": 4.29}, "with zero-point energies": {"r²SCAN": 4.72, "r²SCAN+rVV10": 4.85, "PBEsol": 4.82, "RPBE": 4.31}}, "agreement": "r²SCAN, r²SCAN+rVV10, PBEsol and RPBE put the static binding energy from 4.29 to 4.83 eV, a spread of 11% of r²SCAN's value.", "log₁₀ of the vacancies per host atom that would trap half of the guests": {"100 °C": {"r²SCAN": -64.3, "r²SCAN+rVV10": -66.1, "PBEsol": -65.7, "RPBE": -58.8}, "400 °C": {"r²SCAN": -36.0, "r²SCAN+rVV10": -37.0, "PBEsol": -36.7, "RPBE": -32.9}, "800 °C": {"r²SCAN": -22.8, "r²SCAN+rVV10": -23.5, "PBEsol": -23.3, "RPBE": -20.9}}, "in r²SCAN": {"form": "The guest is on a site of Al, 0.17 Å from its centre.", "guest's nearest atoms' distances, Å": {"Ru": [2.33, 2.33, 2.33, 2.33], "Al": [2.7, 2.78, 2.78, 2.78, 2.78]}, "guest's Bader charge, e": -0.84, "guest's Bader volume, Å³": 14.9, "quanta of the guest's vibrations, meV": [39, 40, 40], "relaxation volume, Å³": -0.2, "strain energy of the fixed cell, eV": 0.0, "atoms around the guest (x y z from it, Å)": "Ru 1.48 -1.48 1.02; Ru -1.48 -1.48 1.02; Ru 1.48 1.48 1.02; Ru -1.48 1.48 1.02; Al 0.00 0.00 2.70; Al -1.52 1.52 -1.76; Al 1.52 1.52 -1.76; Al -1.52 -1.52 -1.76; Al 1.52 -1.52 -1.76; Ru 0.00 0.00 -3.13; Al 3.15 0.00 -0.21; Al -3.15 0.00 -0.21; Al 0.00 -3.15 -0.21; Al 0.00 3.15 -0.21"}}, "at the Ru vacancy": {"lone vacancy's formation energy, eV": {"r²SCAN": 2.67, "r²SCAN+rVV10": 2.72, "PBEsol": 2.42, "RPBE": 2.34}, "solution energy, with the making of the vacancy, eV": {"from S₂ gas": {"static": {"r²SCAN": 1.04, "r²SCAN+rVV10": 0.82, "PBEsol": 0.25, "RPBE": 1.14}, "with zero-point energies": {"r²SCAN": 1.08, "r²SCAN+rVV10": 0.85, "PBEsol": 0.29, "RPBE": 1.18}}, "from H₂S, leaving H₂": {"static": {"r²SCAN": 1.86, "r²SCAN+rVV10": 1.63, "PBEsol": 1.21, "RPBE": 1.91}, "with zero-point energies": {"r²SCAN": 1.79, "r²SCAN+rVV10": 1.56, "PBEsol": 1.14, "RPBE": 1.84}}}, "binding energy, eV": {"static": {"r²SCAN": 3.28, "r²SCAN+rVV10": 3.42, "PBEsol": 3.33, "RPBE": 2.93}, "with zero-point energies": {"r²SCAN": 3.3, "r²SCAN+rVV10": 3.43, "PBEsol": 3.35, "RPBE": 2.95}}, "agreement": "r²SCAN, r²SCAN+rVV10, PBEsol and RPBE put the static binding energy from 2.93 to 3.42 eV, a spread of 15% of r²SCAN's value.", "log₁₀ of the vacancies per host atom that would trap half of the guests": {"100 °C": {"r²SCAN": -45.1, "r²SCAN+rVV10": -46.9, "PBEsol": -45.8, "RPBE": -40.4}, "400 °C": {"r²SCAN": -25.3, "r²SCAN+rVV10": -26.3, "PBEsol": -25.7, "RPBE": -22.7}, "800 °C": {"r²SCAN": -16.1, "r²SCAN+rVV10": -16.8, "PBEsol": -16.4, "RPBE": -14.5}}, "in r²SCAN": {"form": "The guest is on a site of Al, 0.19 Å from its centre. An atom of Al (3.3 Å from the guest) stands on a site of Ru.", "guest's nearest atoms' distances, Å": {"Ru": [2.33, 2.33, 2.33, 2.33], "Al": [2.68, 2.81, 2.81, 2.81, 2.81]}, "guest's Bader charge, e": -0.88, "guest's Bader volume, Å³": 15.3, "quanta of the guest's vibrations, meV": [41, 41, 41], "relaxation volume, Å³": 3.2, "strain energy of the fixed cell, eV": 0.0, "atoms around the guest (x y z from it, Å)": "Ru -1.49 1.49 1.01; Ru 1.49 1.49 1.01; Ru -1.49 -1.49 1.01; Ru 1.49 -1.49 1.01; Al 0.00 0.00 2.68; Al 1.58 -1.58 -1.71; Al -1.58 -1.58 -1.71; Al 1.58 1.58 -1.71; Al -1.58 1.58 -1.71; Al 0.00 3.14 -0.21; Al -3.14 0.00 -0.21; Al 3.14 0.00 -0.21; Al 0.00 -3.14 -0.21; Al 0.00 0.00 -3.26"}}}, "run_times": ["a perfect crystal, relaxed in r²SCAN in VASP, 4 runs (1 to 5 atoms): 50 to 1,360 s each on 32 vCPUs (AMD EPYC).", "a perfect crystal, relaxed in PBEsol in VASP, 3 runs (1 to 5 atoms): 27 to 375 s each on 32 vCPUs (AMD EPYC).", "a perfect crystal, relaxed in RPBE in VASP, 3 runs (1 to 5 atoms): 27 to 685 s each on 32 vCPUs (AMD EPYC).", "a perfect crystal, relaxed in r²SCAN+rVV10 in VASP, 3 runs (1 to 5 atoms): 52 to 811 s each on 32 vCPUs (AMD EPYC, Intel Xeon).", "a reference gas, relaxed in r²SCAN in VASP, with its vibrations, 3 runs (2 to 3 atoms): 197 to 384 s each on 16 vCPUs (AMD EPYC).", "a reference gas, relaxed in PBEsol in VASP, with its vibrations, 3 runs (2 to 3 atoms): 159 to 232 s each on 16 vCPUs (AMD EPYC).", "a reference gas, relaxed in RPBE in VASP, with its vibrations, 3 runs (2 to 3 atoms): 90 to 222 s each on 16 vCPUs (AMD EPYC, Intel Xeon).", "a reference gas, relaxed in r²SCAN+rVV10 in VASP, with its vibrations, 3 runs (2 to 3 atoms): 550 to 1,131 s each on 16 vCPUs (AMD EPYC, Intel Xeon).", "single points in r²SCAN and r²SCAN+rVV10 in VASP, with Bader charges by critic2, and r²SCAN's levels on the fine mesh, 9 runs (124 to 126 atoms): 1,997 to 6,713 s each on 32 vCPUs (AMD EPYC, Intel Xeon).", "a PBEsol single point in VASP, on the coarse mesh, 9 runs (124 to 126 atoms): 639 to 1,023 s each on 16 vCPUs (AMD EPYC, Intel Xeon).", "a RPBE single point in VASP, on the coarse mesh, 9 runs (124 to 126 atoms): 545 to 1,156 s each on 16 vCPUs (AMD EPYC, Intel Xeon).", "a search for forms and paths with the learned potential PET-MAD-S 1.6, which only proposes structures (126 atoms): 1,205 s on 8 vCPUs (AMD EPYC).", "a search for forms and paths with the learned potential PET-OMat-S 1.0, which only proposes structures (126 atoms): 915 s on 8 vCPUs (AMD EPYC).", "the choice of the next runs, with any further paths from the learned potential PET-MAD-S 1.6, 4 runs: 2 to 4 s each on 4 vCPUs (AMD EPYC).", "a r²SCAN single point in VASP, to screen a proposed structure, 36 runs (124 to 126 atoms): 371 to 1,940 s each on 16 vCPUs (AMD EPYC, Intel Xeon).", "a r²SCAN relaxation in VASP, with the guest's force constants, 6 runs (125 to 126 atoms): 1,597 to 3,982 s each on 32 vCPUs (AMD EPYC).", "a r²SCAN search for a saddle in VASP, with the guest's force constants and a descent to its ends, 3 runs (126 atoms): 3,302 to 5,974 s each on 32 vCPUs (AMD EPYC).", "PBEsol single points in VASP, with and without spin, 4 runs (125 to 126 atoms): 1,426 to 2,281 s each on 16 vCPUs (AMD EPYC, Intel Xeon).", "a search for single sites' forms with the learned potential PET-MAD-S 1.6, which only proposes structures, 2 runs (124 atoms): 373 to 546 s each on 4 vCPUs (AMD EPYC).", "a search for single sites' forms with the learned potential PET-OMat-S 1.0, which only proposes structures, 2 runs (124 atoms): 271 to 340 s each on 4 vCPUs (AMD EPYC).", "a r²SCAN relaxation in VASP, 3 runs (124 atoms): 877 to 1,024 s each on 32 vCPUs (AMD EPYC).", "a search for the guest's forms at a vacancy with the learned potential PET-MAD-S 1.6, which only proposes structures, 4 runs (125 atoms): 213 to 579 s each on 8 vCPUs (AMD EPYC, Intel Xeon).", "a search for the guest's forms at a vacancy with the learned potential PET-OMat-S 1.0, which only proposes structures, 2 runs (125 atoms): 126 to 166 s each on 8 vCPUs (AMD EPYC, Intel Xeon)."]}